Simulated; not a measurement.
{"formula": "CaGa2As2", "space_group": "P6_3/mmc", "property": "surface energy and band edges", "of": {"face": "(1 0 -1 1)", "terminations": ["As, with CaGa (out of CaGa2) at 1.53 Å and Ga at 2.04 Å beneath it as cut", "Ga (out of CaGa2), with Ga at 0.49 Å, As at 0.92 Å and Ca at 1.65 Å beneath it as cut"]}, "method": {"name": "r²SCAN on a slab", "program": "dft"}, "notes": ["The cut isn't flat, but goes round some atoms.", "The cut breaks 7.4 Ga–As (2.52 Å) and 5.9 Ca–As (3.00 Å) bonds per nm², for the two new faces together.", "The slab's two sides differ, so its energy and stress are their means, and any pair of numbers is in the order of the terminations.", "The slab is bare and stoichiometric. A learned potential (PET-OMat) chose its cut."], "caution": "Some of these results are doubtful; see the notes after them.", "values": {"mean_surface_energy_J_per_m2": null, "ionisation_energy_eV": null, "electron_affinity_eV": null}, "structure": {"cell": {"a": 3.975, "c": 16.729}, "sites": [["Ca", "2a", 0, 0, 0], ["Ga", "4f", "1/3", "2/3", 0.1769], ["As", "4f", "1/3", "2/3", 0.6153]], "relaxed_in": "r²SCAN", "starting_structure": "a guess, made by putting other elements into another crystal's structure, and relaxing or resizing it with learned potentials", "slab": {"atoms": 120, "thickness_A": 20.2, "surface_cell": {"a": 7.95, "b": 17.2, "gamma": 83.4}}}, "ground_state": {"method": "r²SCAN", "program": "dft", "energy_above_hull_meV_per_atom": 0, "magnetic_order": "none"}, "notes_on_the_results": {"notes": ["As cut, the slab seems to have an electric field inside, from a polar cut or from charge that passes between its sides, and it wasn't relaxed. Another termination of this face needn't have one. Such a field tilts a slab's levels, and makes its energy depend on its thickness. So its figures are unreliable, and none is given as a value.", "The remaining notes are on the crystal's structure and ground state.", "In r²SCAN, a gap as narrow as this crystal's is often half the real one, or less."], "on_the_method": {"known_error": "None applies, since it gives no value."}}, "run_times": {"this_property": ["The learned potential PET-OMat, first guess at the structure, which DFT may not use (10 atoms): 10 s on 4 vCPUs (AMD EPYC).", "The learned potential PET-OMat, screening and relaxations of candidate slabs, 3 runs (at most 128 atoms): from 47 s (1 face) to 7.1 min (14 faces) on 16 vCPUs, summing to 10 min.", "r²SCAN relaxation in a fixed cell, 8 runs (cell with vacuum): from 30 s (30 atoms, 12 k-points, 6 steps) to 16 min (120 atoms, 20 k-points, 8 steps) on 16 vCPUs, summing to 28 min.", "r²SCAN single point, 11 runs: from 19 s (20 atoms, 120 k-points) to 18 min (120 atoms, 28 k-points, cell with vacuum) on 16 vCPUs (Intel Xeon), summing to 47 min.", "r²SCAN single point, 5 runs: from 18 s (20 atoms, 15 k-points, cell with vacuum) to 95 s (10 atoms, 1,064 k-points) on 4 vCPUs (Intel Xeon), summing to 3.9 min.", "HSE06 single point with band energies (10 atoms, 98 k-points, bands at 1 k-point): 29 s on 16 vCPUs (Intel Xeon).", "HSE06 single point with band energies (10 atoms, 98 k-points, bands at 3 k-points): 40 s on 16 vCPUs (AMD EPYC).", "r²SCAN single point with band energies, 2 runs (10 atoms, bands at 1 k-point): 7 s (98 k-points) and 8 s (128 k-points) on 4 vCPUs (Intel Xeon).", "r²SCAN single point with band energies (40 atoms, 40 k-points, bands at 26 k-points, cell with vacuum): 2.2 min on 16 vCPUs (Intel Xeon).", "HSE06 single point, 3 runs (cell with vacuum): from 1.8 min (20 atoms, 15 k-points) to 21 min (80 atoms, 6 k-points) on 16 vCPUs (Intel Xeon), summing to 26 min.", "Together these used 31 vCPU-hours.", "These runs were for 4 cuts of its faces together."]}}